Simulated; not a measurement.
{"material": "Pnma Cs₂S(001) on P-4m2 Si₃Ge(210) [diamond structure (310)]", "family": "junctions of semiconductors and insulators", "design": {"substrate": "Si3Ge", "film": "Cs2S", "fit": 1}, "method": "One abrupt interface between two stoichiometric slabs in vacuum, at 0 K, with the film strained to the substrate. Indices are on the axes of each space group's standard setting. Each crystal was relaxed beforehand in r²SCAN+rVV10 in VASP. The learned potential PET-MAD ranked its faces and endings, and with D3 chose the arrangement, and but for magnetic metals and some other magnets set the film's thinning and inner displacements and each slab's far face, which DFT holds as they are. r²SCAN+rVV10 in our DFT code (PAW, 480 eV, dipole correction) relaxed up to 6 Å on each side of the interface, and the same atoms of each slab alone, for up to three pairs of endings. The values are those of the pair with the highest work of separation less the cost of its two cuts, which is the potential's less what the bare slabs gain in DFT. Band edges are those of the unstrained bulk crystals in HSE06, plus any spin–orbit shift from r²SCAN in VASP, lined up by the atoms' potentials in each slab's middle, and followed to the interface along any field there.", "check_against_measurements": {"summary": "The valence offsets were compared with published measurements on 103 pairs, whatever face was measured, and the conduction offsets on 40, many of them derived from measured gaps. They were 0.91 and 0.93 eV off (root mean square). Half of the valence offsets were within 0.38 eV, but 19 missed by over 1 eV, and the worst by 3.9 eV. Sorted afterwards, those with a face that is said to be made neutral by a partly filled plane, or with a warning of a field, did no better than predicting no change, and those with a gap of over 6 eV were about 1.2 eV off. The work and the dipole are unchecked. About a fifth of the library was added after this comparison: most of its magnets, ordered alloys and semimetals, every crystal of over 24 atoms, and those with Pr, Nd or a noble gas.", "properties": {"valence offset": {"bar": "missed, with a mean error in a change of 0.92 eV, against a bar of 0.35 and 1.76 for predicting no change", "least_change_taken_as_resolved": "0.95 eV"}, "conduction offset": {"bar": "missed, with a mean error in a change of 0.70 eV, against a bar of 0.35 and 1.42 for predicting no change", "least_change_taken_as_resolved": "0.95 eV"}}}, "warnings": ["Under this face, Si₃Ge's ordered cell has planes with unlike shares of Si and Ge, where a random alloy's are alike. So its bare levels and the values belong to this ordering and ending, and needn't be the alloy's.", "Si₃Ge is a small ordered cell, which stands for a crystal whose mixed atoms are usually disordered. Its gap and band edges may differ from a random one's by a few tenths of an eV.", "Nothing tests how far the two crystals would react in time, or whether this interface could be grown. Other faces, endings or oxygen contents can give very different values."], "caution": "Some of these results are doubtful; see the notes after them.", "substrate": {"formula": "Si3Ge", "space_group": "P-4m2", "lattice_lengths_A": [3.868, 3.868, 5.496], "face": "(210)", "cells_in_the_ending": 1, "outer_planes_before_relaxing": "Si, SiGe at 0.9 Å, Si₂ at 1.7 Å, SiGe at 2.6 Å (the cut goes through a plane of Si₂, and leaves it partly filled, with Si)", "on_the_relaxed_bare_face": "each element's outermost atom lies at a depth of 0.0 Å for Si and 1.1 Å for Ge", "hse06_gap_eV": 0.82, "r2scan_rvv10_gap_without_spin_orbit_coupling_eV": 0.47, "spin_orbit_coupling_included": true, "bare_ionisation_energy_eV": 5.1, "bare_electron_affinity_eV": 4.27}, "film": {"formula": "Cs2S", "space_group": "Pnma", "lattice_lengths_A": [8.469, 5.354, 10.415], "face": "(001)", "cells_in_the_ending": 1, "outer_planes_before_relaxing": "Cs, S at 0.7 Å, Cs at 1.1 Å, Cs at 2.6 Å", "on_the_relaxed_bare_face": "each element's outermost atom lies at a depth of 0.0 Å for Cs and 0.8 Å for S", "note": "The lattice lengths are the unstrained crystal's, and the bare levels the strained film's.", "hse06_gap_eV": 3.22, "r2scan_rvv10_gap_without_spin_orbit_coupling_eV": 2.75, "spin_orbit_coupling_included": true, "bare_ionisation_energy_eV": 3.42, "bare_electron_affinity_eV": 0.2}, "fit": "1 cell of Cs₂S(001) on 1 of Si₃Ge(210), with [010] along [001], in 47.5 Å² and 82 atoms; the film is strained by +2.6% and +2.1% in the plane and −1.8% along its normal", "values": {"valence_offset_eV": -1.2, "conduction_offset_eV": 1.19, "work_of_separation_J_per_m2": 1.15, "shortest_distance_across_A": 2.17, "interface_dipole_eV": -2.88, "alignment": "straddling (type I), with the lower conduction edge in Si₃Ge and the higher valence edge in Si₃Ge"}, "standard_errors": {}, "definitions": {"valence_offset_eV": "The film's valence edge less the substrate's.", "conduction_offset_eV": "The film's conduction edge less the substrate's.", "work_of_separation_J_per_m2": "The energy to part the interface into two relaxed slabs, with the film still strained.", "shortest_distance_across_A": "The shortest distance between an atom of the substrate and one of the film.", "interface_dipole_eV": "How far joining raises the film's levels against the substrate's, from where a common vacuum level puts them."}, "search": ["the learned potential PET-MAD, with D3's dispersion, relaxed 32 placings, and has a work of separation of 1.15 J/m² for this one", "Si₃Ge ends, before relaxing and in one cell of its face, in Si, SiGe at 0.9 Å, Si₂ at 1.7 Å, SiGe at 2.6 Å (the cut goes through a plane of Si₂, and leaves it partly filled, with Si)", "Cs₂S ends, before relaxing and in one cell of its face, in Cs, S at 0.7 Å, Cs at 1.1 Å, Cs at 2.6 Å", "Si₃Ge's indices are on its ordered cell's axes, and its (210) is the (310) face of its parent diamond structure", "the far face of Si₃Ge, away from the interface, is capped with hydrogen, which the count of atoms includes"], "other_endings": [], "bonding": "shortest distance across 2.17 Å (S–Si, the film's atom first); contacts within 1.17 times their covalent radii and 0.7 Å of both atoms' shortest: S–Si 2.1 per nm² at 2.17 Å, Cs–Ge 2.1 per nm² at 3.35 Å, Cs–Si 12.6 per nm² at 3.57–4.15 Å", "structure": {"cell_A": [[5.496, 0.0, 0.0], [0.0, 8.649, 0.0], [0.0, 0.0, 57.6]], "symbols": "Si Ge Si Si Si Ge Si Si Si Ge Si Si Si Ge Si Si Si Ge Si Si Si Ge Si Si Si Ge Si Si Si Ge Si Si Si Ge Si Si Si Ge Si Si Si Ge Si Si Si Ge Si Si Si Ge Si Si H H H H H H Cs S Cs Cs S Cs Cs S Cs Cs S Cs Cs S Cs Cs S Cs Cs S Cs Cs S Cs", "substrate_atoms": 58, "positions_from_the_learned_potential_A": [[2.99, 4.6, 8.14], [0.11, 1.83, 9.0], [1.39, 6.06, 9.04], [2.69, 7.75, 9.97], [4.09, 3.45, 9.87], [5.5, 5.16, 10.75], [1.4, 0.88, 10.76], [2.75, 2.6, 11.61], [4.1, 6.9, 11.63], [5.49, 0.0, 12.48], [1.41, 4.33, 12.48], [2.75, 6.05, 13.36], [4.08, 1.73, 13.35], [0.0, 3.46, 14.21], [1.4, 7.78, 14.21], [2.75, 0.86, 15.08], [4.09, 5.19, 15.08], [0.0, 6.92, 15.94], [1.4, 2.59, 15.94], [2.75, 4.32, 16.81], [4.09, 0.0, 16.81], [0.0, 1.73, 17.67], [1.4, 6.05, 17.67], [2.75, 7.78, 18.54], [4.09, 3.46, 18.54], [0.0, 5.19, 19.4], [1.4, 0.86, 19.4], [2.75, 2.59, 20.27], [4.09, 6.92, 20.27], [0.0, 0.0, 21.13], [1.4, 4.32, 21.13], [2.75, 6.05, 22.0], [4.09, 1.73, 22.0], [0.0, 3.46, 22.86], [1.4, 7.78, 22.86], [2.75, 0.86, 23.73], [4.09, 5.19, 23.73], [0.0, 6.92, 24.59], [1.4, 2.59, 24.59], [2.72, 4.34, 25.44], [4.11, 0.01, 25.44], [5.48, 1.77, 26.37], [1.37, 6.03, 26.36], [2.81, 7.72, 27.14], [4.04, 3.55, 27.2], [5.48, 5.21, 28.18], [1.61, 0.88, 27.97], [2.72, 2.71, 28.98], [3.92, 6.87, 29.05], [5.19, 0.21, 29.15], [0.98, 3.96, 30.06], [4.69, 2.27, 30.28], [4.03, 5.46, 7.51], [2.48, 3.71, 7.07], [4.93, 0.76, 8.15], [1.05, 2.55, 8.04], [0.54, 6.64, 7.96], [3.54, 8.23, 8.84], [1.54, 4.6, 50.53], [4.28, 6.36, 49.61], [4.28, 1.12, 49.71], [1.53, 7.4, 47.92], [1.53, 2.19, 47.77], [4.28, 4.39, 46.89], [4.29, 0.08, 45.41], [1.54, 6.44, 44.74], [1.54, 2.94, 44.36], [4.29, 5.45, 42.89], [4.29, 1.96, 42.51], [1.54, 8.31, 41.84], [1.54, 3.98, 40.3], [4.29, 6.28, 39.62], [4.29, 1.13, 39.25], [1.54, 7.27, 37.78], [1.54, 2.12, 37.4], [4.28, 4.41, 36.72], [4.28, 8.6, 35.24], [1.48, 6.41, 34.59], [1.54, 3.1, 34.04], [4.18, 5.39, 32.3], [4.33, 1.83, 32.39], [1.78, 8.29, 31.74]], "relaxed_positions_A": [[2.99, 4.6, 8.14], [0.11, 1.83, 9.0], [1.39, 6.06, 9.04], [2.69, 7.75, 9.97], [4.09, 3.45, 9.87], [5.5, 5.16, 10.75], [1.4, 0.88, 10.76], [2.75, 2.6, 11.61], [4.1, 6.9, 11.63], [5.49, 0.0, 12.48], [1.41, 4.33, 12.48], [2.75, 6.05, 13.36], [4.08, 1.73, 13.35], [0.0, 3.46, 14.21], [1.4, 7.78, 14.21], [2.75, 0.86, 15.08], [4.09, 5.19, 15.08], [0.0, 6.92, 15.94], [1.4, 2.59, 15.94], [2.75, 4.32, 16.81], [4.09, 0.0, 16.81], [0.0, 1.73, 17.67], [1.4, 6.05, 17.67], [2.75, 7.78, 18.54], [4.09, 3.46, 18.54], [0.0, 5.19, 19.4], [1.4, 0.86, 19.4], [2.75, 2.59, 20.27], [4.09, 6.92, 20.27], [0.0, 0.0, 21.13], [1.4, 4.32, 21.13], [2.75, 6.05, 22.0], [4.09, 1.73, 22.0], [0.0, 3.46, 22.86], [1.4, 7.78, 22.86], [2.75, 0.86, 23.73], [4.09, 5.19, 23.73], [0.0, 6.92, 24.59], [1.4, 2.59, 24.59], [2.72, 4.35, 25.44], [4.13, 0.01, 25.44], [5.46, 1.79, 26.38], [1.37, 6.04, 26.36], [2.81, 7.74, 27.13], [4.04, 3.59, 27.19], [5.5, 5.23, 28.16], [1.66, 0.91, 27.98], [2.7, 2.79, 28.97], [4.0, 6.94, 29.02], [5.2, 0.31, 29.07], [0.97, 4.02, 30.05], [4.67, 2.33, 30.27], [4.03, 5.46, 7.51], [2.48, 3.71, 7.07], [4.93, 0.76, 8.15], [1.05, 2.55, 8.04], [0.54, 6.64, 7.96], [3.54, 8.23, 8.84], [1.53, 4.6, 50.47], [4.27, 6.36, 49.55], [4.27, 1.12, 49.66], [1.53, 7.4, 47.87], [1.52, 2.2, 47.72], [4.27, 4.4, 46.84], [4.28, 0.09, 45.36], [1.53, 6.44, 44.68], [1.53, 2.94, 44.31], [4.28, 5.46, 42.83], [4.28, 1.96, 42.46], [1.53, 8.31, 41.79], [1.53, 3.99, 40.25], [4.28, 6.28, 39.56], [4.28, 1.13, 39.19], [1.53, 7.27, 37.73], [1.53, 2.12, 37.35], [4.27, 4.41, 36.67], [4.27, 8.61, 35.23], [1.45, 6.39, 34.54], [1.53, 3.05, 34.01], [4.13, 5.4, 32.37], [4.32, 1.78, 32.34], [1.68, 8.25, 31.68]], "largest_force_eV_per_A": 0.041}, "notes_on_the_results": {"warnings": ["Si₃Ge's bare levels, and so the dipole, are those of its partly filled plane, and may be far from a real surface's. So may the line-up, where the crystals hardly bond."]}, "run_times": ["structure search with the learned potential PET-MAD and D3 (82 atoms): 233 s on 16 vCPUs (Intel Xeon).", "r²SCAN+rVV10 potentials and edges of a bulk crystal in our DFT code, 2 runs (4 to 12 atoms): 4 to 11 s each on 16 vCPUs (AMD EPYC).", "HSE06 band edges of a bulk crystal in our DFT code, 2 runs (4 to 12 atoms): 7 s each on 16 vCPUs (AMD EPYC).", "r²SCAN+rVV10 relaxation of a slab in our DFT code, 3 runs (24 to 82 atoms): 38 to 203 s each on 16 vCPUs (AMD EPYC, Intel Xeon).", "r²SCAN+rVV10 single point of a slab in our DFT code, 3 runs (24 to 82 atoms): 36 to 79 s each on 16 vCPUs (Intel Xeon)."]}